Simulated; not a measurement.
{"formula": "Ag2Pd(SO4)2", "space_group": "P-1", "property": "effective masses", "method": {"name": "r²SCAN without spin–orbit coupling or phonons, as the bare bands' conductivity masses, averaged over each edge's carriers at 300 K", "program": "The DFT code and BoltzTraP2 26.3.1"}, "notes": ["A carrier's mass is the harmonic mean over directions.", "The distance to the next band is the least at one k-point, among the states within 0.1 eV of the edge.", "Coordinates of k are in the reciprocal axes of the conventional cell.", "The remaining notes are on the crystal's structure and ground state.", "r²SCAN puts Cu's and Ag's filled d levels too high, so such a compound's gap is typically 0.8 to 1.5 eV too narrow, and can close."], "caution": "Some of these results are doubtful; see the notes after them.", "structure": {"cell": {"a": 4.804, "b": 6.23, "c": 6.906, "alpha": 75.17, "beta": 83.06, "gamma": 67.78}, "sites": [["Ag", "2i", 0.3355, 0.2907, 0.2975], ["Pd", "1a", 0, 0, 0], ["S", "2i", 0.3825, 0.3004, 0.7842], ["O", "2i", 0.2175, 0.549, 0.6911], ["O", "2i", 0.2296, 0.2196, 0.9794], ["O", "2i", 0.32, 0.7069, 0.1554], ["O", "2i", 0.4257, 0.1389, 0.653]], "relaxed_in": "r²SCAN", "starting_structure": "a guess, made by putting other elements into another crystal's structure, and relaxing or resizing it with learned potentials"}, "values": {"electron_mass_mₑ": 7.4, "electron_masses_by_direction_mₑ": {"at 18° from [110]": 4.0, "at 2° from [1−10]": 7.7, "normal to the ab plane": 41}, "electron_density_of_states_mass_mₑ": 10, "effective_density_of_conduction_states_at_300_K_per_cm3": 8.1e+20, "conduction_bottom_at": "near k = (0.28, 0.62, 0.07)", "distance_to_the_next_conduction_band_eV": 2.04, "hole_mass_mₑ": 4.4, "hole_masses_by_direction_mₑ": {"at 4° from c": 2.3, "at 6° from [1−10]": 6.1, "at 17° from [110]": 12}, "hole_density_of_states_mass_mₑ": 7.5, "effective_density_of_valence_states_at_300_K_per_cm3": 5.1e+20, "valence_top_at": "zone-boundary point k = (0.5, 0.5, 0.5)", "distance_to_the_next_valence_band_eV": 0.04}, "ground_state": {"method": "r²SCAN", "program": "dft", "energy_above_hull_meV_per_atom": 0, "magnetic_order": "none"}, "notes_on_the_results": {"notes": ["HSE06 puts the valence top at zone-boundary point k = (0, 0, 0.5), so the holes' masses may differ from these.", "The gap of these bands, 1.73 eV, is well under HSE06's with spin–orbit coupling, 3.20, so their edges may be other states than the real ones, or have other shapes."], "on_the_method": {"known_error": "We have no test on bands as narrow as its electrons' and holes', whose masses depend strongly on the functional, and whose real carriers often hop as small polarons."}}, "run_times": {"this_property": ["r²SCAN single point with band energies, 4 runs (13 atoms, 60 k-points): from 9 s (bands at 299 k-points) to 15 s (bands at 320 k-points) on 16 vCPUs (AMD EPYC), summing to 47 s.", "r²SCAN single point with band energies, 2 runs (13 atoms, 60 k-points): 10 s (bands at 1 k-point) and 15 s (bands at 41 k-points) on 4 vCPUs (AMD EPYC).", "BoltzTraP2, band interpolation and Boltzmann transport (13 atoms, 5 bands, 458 irreducible k-points): 10 s on 4 vCPUs (AMD EPYC).", "Together these used 15 vCPU-minutes."]}}